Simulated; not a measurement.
{"series": "Interstitial F at the 1/2⟨111⟩ 71° mixed dislocation in bcc elements", "what_changes": "the host", "about": "These values are gathered from the members' own records, and the series may have further members that aren't given here. A pair of members is compared in the methods that have both. The methods disagree on it if two put it in opposite orders, each by more than any stated margin, and it's otherwise too close to tell if one is within that margin. Signs are counted likewise. A percentage is null where the mean size is within the margin. Agreement between methods doesn't show that they're right.", "quantities": [{"quantity": "the binding energy at the best place found, in eV (positive for attraction)", "methods_and_checks": ["Plane-wave PAW DFT, on periodic arrays of dislocations 1 to 4 nm apart. PBEsol relaxed the structures, or RPBE those of Fe, Co and Ni, and the other methods are single points. This kind of calculation narrowly missed its check against measurements. r²SCAN gave 9 of 13 bindings within a factor of 1.5 (median error 18%), while H in Al, N in Fe, O in Ta and Ag in Al were 36 to 70% too weak. Differences between like cases had 13 of 16 signs right, but a median error of 53%, where 50% was allowed. That covers only the hosts Al, Fe, Ni, Cu, Ag, Ta and W."], "members": [{"member": "Nb", "PBEsol": 0.66, "r²SCAN": 0.49, "RPBE": 0.68}, {"member": "Mo", "PBEsol": 2.95, "r²SCAN": 3.03, "RPBE": 2.89}, {"member": "Ta", "PBEsol": 0.89, "r²SCAN": 0.71, "RPBE": 0.86}, {"member": "W", "PBEsol": 3.72, "r²SCAN": 3.82, "RPBE": 3.68}], "agreement": {"margin": 0.03, "all methods": {"on_each_member's_sign": {"agree": 4, "disagree": 0}, "on_each_pair's_order": {"agree": 6, "disagree": 0}}, "r²SCAN against PBEsol": {"on_each_member's_sign": {"agree": 4, "disagree": 0}, "on_each_pair's_order": {"agree": 6, "disagree": 0}, "mean_difference": -0.0425, "mean_absolute_difference_as_percent_of_the_mean_size": 6.4, "mean_absolute_difference_in_changes_between_members_as_percent_of_their_mean_size": 9.7}, "RPBE against PBEsol": {"on_each_member's_sign": {"agree": 4, "disagree": 0}, "on_each_pair's_order": {"agree": 6, "disagree": 0}, "mean_difference": -0.0275, "mean_absolute_difference_as_percent_of_the_mean_size": 1.8, "mean_absolute_difference_in_changes_between_members_as_percent_of_their_mean_size": 2.2}}}]}